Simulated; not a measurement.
{"series": "The (33-61) twin boundary in WC type crystals", "what_changes": "the crystal", "about": "These values are gathered from the members' own records, and the series may have further members that aren't given here. A pair of members is compared in the methods that have both. The methods disagree on it if two put it in opposite orders, each by more than any stated margin, and it's otherwise too close to tell if one is within that margin. Signs are counted likewise. A percentage is null where the mean size is within the margin. Agreement between methods doesn't show that they're right.", "quantities": [{"quantity": "the boundary's energy, in J/m²", "methods_and_checks": [{"for": ["MoP", "WC"], "about": "DFT at 0 K in the DFT code, on the lowest form that a search with potentials found, but for any that was set aside. r²SCAN relaxed it, and PBEsol and RPBE are single points, scaled to their own bulk volumes. The boundary has the crystal's own composition. The parted faces keep the boundary's repeat, with no larger reconstruction, and may keep part of the boundary. A larger repeat or a further search may find a weaker cut. Our energies of conducting compounds' boundaries have no lab check, as we found no usable measurement."}, {"for": ["TaN"], "about": "DFT at 0 K in the DFT code, on the lowest form that a search with potentials found, but for any that was set aside. r²SCAN relaxed it, and PBEsol and RPBE are single points, scaled to their own bulk volumes. The boundary has the crystal's own composition. The parted faces keep the boundary's repeat, or a small multiple of it, with no larger reconstruction, and may keep part of the boundary. A larger repeat or a further search may find a weaker cut. Our energies of conducting compounds' boundaries have no lab check, as we found no usable measurement."}], "members": [{"member": "MoP", "r²SCAN": 1.977, "PBEsol": 1.997, "RPBE": 1.776}, {"member": "TaN", "r²SCAN": 2.875, "PBEsol": 2.935, "RPBE": 2.454}, {"member": "WC", "r²SCAN": 4.331, "PBEsol": 4.407, "RPBE": 3.968}], "agreement": {"margin": 0.02, "all methods": {"on_each_member's_sign": {"agree": 3, "disagree": 0}, "on_each_pair's_order": {"agree": 3, "disagree": 0}}, "PBEsol against r²SCAN": {"on_each_member's_sign": {"agree": 3, "disagree": 0}, "on_each_pair's_order": {"agree": 3, "disagree": 0}, "mean_difference": 0.052, "mean_absolute_difference_as_percent_of_the_mean_size": 1.7, "mean_absolute_difference_in_changes_between_members_as_percent_of_their_mean_size": 2.4}, "RPBE against r²SCAN": {"on_each_member's_sign": {"agree": 3, "disagree": 0}, "on_each_pair's_order": {"agree": 3, "disagree": 0}, "mean_difference": -0.328, "mean_absolute_difference_as_percent_of_the_mean_size": 10.7, "mean_absolute_difference_in_changes_between_members_as_percent_of_their_mean_size": 9.3}}}, {"quantity": "the work of separation, in J/m²", "methods_and_checks": [{"for": ["MoP", "WC"], "about": "DFT at 0 K in the DFT code, on the lowest form that a search with potentials found, but for any that was set aside. r²SCAN relaxed it, and PBEsol and RPBE are single points, scaled to their own bulk volumes. The boundary has the crystal's own composition. The parted faces keep the boundary's repeat, with no larger reconstruction, and may keep part of the boundary. A larger repeat or a further search may find a weaker cut. Our energies of conducting compounds' boundaries have no lab check, as we found no usable measurement."}, {"for": ["TaN"], "about": "DFT at 0 K in the DFT code, on the lowest form that a search with potentials found, but for any that was set aside. r²SCAN relaxed it, and PBEsol and RPBE are single points, scaled to their own bulk volumes. The boundary has the crystal's own composition. The parted faces keep the boundary's repeat, or a small multiple of it, with no larger reconstruction, and may keep part of the boundary. A larger repeat or a further search may find a weaker cut. Our energies of conducting compounds' boundaries have no lab check, as we found no usable measurement."}], "members": [{"member": "MoP", "r²SCAN": 3.09, "PBEsol": 3.54, "RPBE": 2.6}, {"member": "TaN", "r²SCAN": 3.97, "PBEsol": 4.27, "RPBE": 3.01}, {"member": "WC", "r²SCAN": 4.2, "PBEsol": 4.49, "RPBE": 3.51}], "agreement": {"margin": 0.04, "all methods": {"on_each_member's_sign": {"agree": 3, "disagree": 0}, "on_each_pair's_order": {"agree": 3, "disagree": 0}}, "PBEsol against r²SCAN": {"on_each_member's_sign": {"agree": 3, "disagree": 0}, "on_each_pair's_order": {"agree": 3, "disagree": 0}, "mean_difference": 0.347, "mean_absolute_difference_as_percent_of_the_mean_size": 9.2, "mean_absolute_difference_in_changes_between_members_as_percent_of_their_mean_size": 14.4}, "RPBE against r²SCAN": {"on_each_member's_sign": {"agree": 3, "disagree": 0}, "on_each_pair's_order": {"agree": 3, "disagree": 0}, "mean_difference": -0.713, "mean_absolute_difference_as_percent_of_the_mean_size": 19.0, "mean_absolute_difference_in_changes_between_members_as_percent_of_their_mean_size": 42.3}}}, {"quantity": "the excess volume, in Å³/Å²", "methods_and_checks": [{"for": ["MoP", "WC"], "about": "DFT at 0 K in the DFT code, on the lowest form that a search with potentials found, but for any that was set aside. r²SCAN relaxed it, and PBEsol and RPBE are single points, scaled to their own bulk volumes. The boundary has the crystal's own composition. The parted faces keep the boundary's repeat, with no larger reconstruction, and may keep part of the boundary. A larger repeat or a further search may find a weaker cut. Our energies of conducting compounds' boundaries have no lab check, as we found no usable measurement."}, {"for": ["TaN"], "about": "DFT at 0 K in the DFT code, on the lowest form that a search with potentials found, but for any that was set aside. r²SCAN relaxed it, and PBEsol and RPBE are single points, scaled to their own bulk volumes. The boundary has the crystal's own composition. The parted faces keep the boundary's repeat, or a small multiple of it, with no larger reconstruction, and may keep part of the boundary. A larger repeat or a further search may find a weaker cut. Our energies of conducting compounds' boundaries have no lab check, as we found no usable measurement."}], "members": [{"member": "MoP", "r²SCAN": 0.3}, {"member": "TaN", "r²SCAN": 0.58}, {"member": "WC", "r²SCAN": 0.39}]}]}